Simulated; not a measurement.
{"property": "nucleation of a metal on a surface: a small cluster, flat against heaped", "metal": "Mo", "atoms": 2, "substrate": "bare hexagonal La₂O₃(0001)", "series": ["Mo clusters on bare hexagonal La₂O₃(0001), by the number of atoms", "Clusters of 2 atoms on bare hexagonal La₂O₃(0001), by the metal", "Clusters of 2 Mo atoms, by the substrate"], "slab": "The slab was cut from the bulk crystal, with 2 layers of five planes, of which the lowest is held. Its back is bare and relaxed. Its cell has 90 atoms.", "method": "Plane-wave PAW DFT, with a dipole correction, a 2×2 k-mesh and 0.03 eV of Gaussian smearing, from which the energies are extrapolated to none. r²SCAN+rVV10 (cutoff 570 eV) chose the structures. PBEsol (510 eV) and rev-vdW-DF2 (510 eV) relaxed those again wherever they give a value, with no wider search. All are on r²SCAN+rVV10's lattice. HSE06+D3(BJ) (510 eV) gives single points on r²SCAN+rVV10's structures. In the DFT code each final energy had a search for lower electronic states with collinear spins, which doesn't try every magnetic order. There is no spin–orbit, zero-point or thermal term, and no vibrations were calculated. The free atom is in each method's lowest state, which needn't be the real atom's.", "search": "The learned potentials PET-MAD-S v1.6.0 and PET-OMat-S v1.0.0 (with D3) and a third one relaxed 350 random, grown and altered starts, and any that split or came within 4.3 Å of its periodic image was dropped. r²SCAN+rVV10 at 450 eV on a 1×1 k-mesh shifted off Γ began to relax 8 of their low structures, and went on with 3, of which 2 had the full settings. A potential also chose some of the relaxations' steps, but every structure here ends on DFT's own forces (at most 0.06 eV/Å, or 0.08 in the other relaxed methods).", "definitions": "A cluster is heaped if an atom sits on top of others, or stands over 1.2 Å above one and clearly further from the slab, so an upright one counts. Any other is called flat, and can be tilted, puckered or even three-dimensional. Either may be a saddle. One under which a bond of the slab has parted counts apart, as reacted. Reactions, alloying and defects weren't searched for. But for their difference, the energies are of the lower of flat and heaped, and a positive binding is a gain.", "known_errors": "This method missed our own marks against measurements. In r²SCAN+rVV10, dimers' binding on metals had a median error of 47% (0.09 eV; always guessing the measured median gives 34%), too strong in 6 of 14, with the right sign in 10 of 11 changes over 0.1 eV. Lone atoms' binding, nearly all on metals, had a median error of 26% (0.53 eV; always guessing the measured median gives 15%), too strong in 21 of 26, with the right sign in 48 of 62 changes over 0.1 eV. Whether the flat cluster of six is the lower gave the observed wetting in 50 of 59 pairs, and wrongly said 'wets' in 9 and 'does not wet' in 0, while guessing that metals alone are wetted gets 50. No nitride, silica or passivated face was among these. A search of twice the effort from another seed, on 25 random pairs of this sort, ended over 0.1 eV lower for 8 of 129 structures and as much higher for 1 (by at most 1.2 eV, or 11% of that one's binding against free atoms). It found 6 forms that the first hadn't, and missed 3. With a denser mesh (and a metal one layer thicker) or a wider sheet, the binding per atom of 12 clusters of four against free atoms moved by at most 0.09 eV (2%). Heaped less flat moved by at most 0.11 eV (10% of its mean size), but for one case whose new search missed the lowest heap, by 2.0 eV.", "energies_eV": {"binding per atom, against lone adatoms": {"r²SCAN+rVV10": 1.64, "PBEsol": 2.47, "rev-vdW-DF2": 2.21, "HSE06+D3(BJ)": 1.35}, "binding of the last atom, against a lone adatom": {"r²SCAN+rVV10": 3.28, "PBEsol": 4.94, "rev-vdW-DF2": 4.41, "HSE06+D3(BJ)": 2.69}, "energy per atom over the bulk metal": {"r²SCAN+rVV10": 3.54, "PBEsol": 3.5, "rev-vdW-DF2": 3.38}, "binding per atom, against free atoms": {"r²SCAN+rVV10": 2.45, "PBEsol": 3.62, "rev-vdW-DF2": 3.38, "HSE06+D3(BJ)": 2.43}}, "agreement_on_the_sign": {"binding per atom, against lone adatoms": "all 4 methods agree"}, "forms_not_found": {"heaped": "The potentials' search gave no heaped structure, so DFT tried none."}, "structures_in_r²SCAN+rVV10": {"surface_cell_ang": [[11.79, 0.0], [-5.89, 10.21]], "flat": {"shape": "a line", "raised_atoms": 0, "distances_between_neighbours_ang": [2.01], "each_atom's_nearest_in_the_slab_ang": ["O 2.11", "O 2.21, O 2.21"], "heights_over_the_clean_slab's_highest_atom_but_H_ang": [1.89, 1.42], "largest_move_of_a_slab_atom_but_H_ang": 0.35, "bader_charge_e": 0.33, "atoms'_Hirshfeld_moments_muB": [0.0, 0.0], "moment_of_the_cell_muB": 0.0, "highest_filled_and_lowest_empty_level_on_the_mesh_from_the_vacuum_eV": [-3.9, -2.28], "binding_within_the_cluster_lifted_off_and_frozen_eV": 2.59, "binding_of_that_frozen_cluster_to_the_slab_eV": 2.31, "distance_to_its_periodic_image_ang": 10.1, "atoms_from_its_middle_ang": ["Mo -0.85 -0.49 0.23", "Mo 0.85 0.49 -0.23"], "nearest_slab_atoms_ang": ["O -1.79 -1.03 -1.58", "O 0.47 2.36 -1.35", "O 2.28 -0.77 -1.35", "La 2.41 1.39 -2.56", "La -1.58 1.32 -2.21", "La 0.36 -2.03 -2.21"]}}, "states_in_HSE06+D3(BJ)": {"flat": {"moment_of_the_cell_muB": 0.0, "highest_filled_and_lowest_empty_level_on_the_mesh_from_the_vacuum_eV": [-4.03, -1.88]}, "clean slab": {"band_edges_from_the_vacuum_on_a_3x3_mesh_through_Gamma_eV": [-6.39, -1.05]}}, "lone_adatom": {"binding_against_the_free_atom_eV": {"r²SCAN+rVV10": 0.81, "PBEsol": 1.14, "rev-vdW-DF2": 1.18, "HSE06+D3(BJ)": 1.09}, "in_r²SCAN+rVV10": {"each_atom's_nearest_in_the_slab_ang": ["O 1.95"], "heights_over_the_clean_slab's_highest_atom_but_H_ang": [2.11], "largest_move_of_a_slab_atom_but_H_ang": 0.16, "bader_charge_e": 0.01, "atoms'_Hirshfeld_moments_muB": [3.8], "moment_of_the_cell_muB": 4.0, "highest_filled_and_lowest_empty_level_on_the_mesh_from_the_vacuum_eV": [-3.37, -2.21]}}, "free_atom's_unpaired_electrons": {"r²SCAN+rVV10": 6.0, "PBEsol": 6.0, "rev-vdW-DF2": 6.0, "HSE06+D3(BJ)": 6.0}, "bulk_metal_cohesive_energy_eV": {"r²SCAN+rVV10": 5.99, "PBEsol": 7.12, "rev-vdW-DF2": 6.76}, "clean_slab_in_r²SCAN+rVV10": {"band_edges_from_the_vacuum_on_a_3x3_mesh_through_Gamma_eV": [-5.77, -1.35]}, "run_times": ["relaxations with a learned potential, and not DFT, 4 runs (91 to 92 atoms): 1 to 20 s each on one shared H100.", "search for a cluster's structures on the learned potential PET-MAD-S v1.6.0, 2 runs (91 to 92 atoms): 191 to 630 s each on 8 vCPUs (AMD EPYC, Intel Xeon).", "search for a cluster's structures on the learned potential PET-OMat-S v1.0.0, 2 runs (91 to 92 atoms): 95 to 238 s each on 8 vCPUs (Intel Xeon).", "r²SCAN+rVV10 points of a first look at a cluster, in the DFT code, 4 runs (91 to 92 atoms): 390 to 922 s each on 8 vCPUs (AMD EPYC 9755).", "r²SCAN+rVV10 points of a first look at a cluster (first steps chosen on PET-MAD-S v1.6.0, corrected to them), in the DFT code, 4 runs (91 to 92 atoms): 625 to 1,234 s each on 8 vCPUs (AMD EPYC 9755, Intel Xeon).", "r²SCAN+rVV10 points of a first look at a cluster (first steps chosen on PET-OMat-S v1.0.0, corrected to them), in the DFT code, 8 runs (91 to 92 atoms): 422 to 897 s each on 8 vCPUs (AMD EPYC 9755, Intel Xeon).", "r²SCAN+rVV10 points that relax a cluster (first steps chosen on PET-MAD-S v1.6.0, corrected to them), in the DFT code (92 atoms): 2,180 s on 8 vCPUs (AMD EPYC 9755).", "r²SCAN+rVV10 points that relax a cluster, in the DFT code, 2 runs (92 atoms): 398 to 2,541 s each on 8 vCPUs (AMD EPYC 9755, Intel Xeon).", "r²SCAN+rVV10 points that relax a cluster, with the search for lower states, in the DFT code, 3 runs (91 to 92 atoms): 460 to 3,534 s each on 16 vCPUs (AMD EPYC, Intel Xeon).", "PBEsol points that relax a cluster, with the search for lower states, in the DFT code, 2 runs (91 to 92 atoms): 712 to 967 s each on 16 vCPUs (Intel Xeon).", "rev-vdW-DF2 points that relax a cluster, with the search for lower states, in the DFT code, 2 runs (91 to 92 atoms): 432 to 948 s each on 16 vCPUs (AMD EPYC 9755, Intel Xeon).", "HSE06+D3(BJ) single point, with no result as it ran out of memory: 5,257 s on 32 vCPUs (Intel Xeon).", "HSE06+D3(BJ) single point of a cluster on its slab, with the search for lower states, in the DFT code (92 atoms): 150 s on one H100.", "r²SCAN+rVV10 single points of a cluster lifted off its slab, with the search for lower states, in the DFT code (2 atoms): 99 s on 8 vCPUs (AMD EPYC 9755).", "r²SCAN+rVV10 relaxation of a clean slab (90 atoms): 714 s on 16 vCPUs (AMD EPYC 9755).", "test of whether clusters break a slab's bonds, on the learned potential PET-MAD-S v1.6.0 (94 atoms): 176 s on 4 vCPUs (AMD EPYC).", "test of whether clusters break a slab's bonds, on the learned potential PET-OMat-S v1.0.0 (94 atoms): 103 s on 4 vCPUs (AMD EPYC).", "drawing of a cluster's random starts, 14 runs (91 to 96 atoms): 2 to 4 s each on 4 vCPUs (AMD EPYC, Intel Xeon).", "r²SCAN+rVV10 points that relax a cluster (first steps chosen on PET-OMat-S v1.0.0, corrected to them), in the DFT code, 3 runs (91 atoms): 278 to 703 s each on 8 vCPUs (AMD EPYC 9755, Intel Xeon).", "PBEsol relaxation of a clean slab, 2 runs (90 atoms): 69 to 171 s each on 16 vCPUs (AMD EPYC, Intel Xeon).", "rev-vdW-DF2 relaxation of a clean slab, 2 runs (90 atoms): 69 to 225 s each on 16 vCPUs (AMD EPYC, Intel Xeon).", "HSE06+D3(BJ) single point of a cluster on its slab, with the search for lower states, in the DFT code (91 atoms): 3,675 s on 32 vCPUs (AMD EPYC 9755).", "r²SCAN+rVV10 single point of a clean slab, with the search for lower states, in the DFT code (90 atoms): 337 s on 16 vCPUs (Intel Xeon).", "r²SCAN+rVV10 states of a free atom in the DFT code (1 atoms): 34 s on 8 vCPUs (AMD EPYC).", "r²SCAN+rVV10 relaxation of a bulk metal in the DFT code (1 atoms): 11 s on 8 vCPUs (AMD EPYC).", "r²SCAN+rVV10 single point of a clean slab, for its band edges, in the DFT code (90 atoms): 15 s on 32 vCPUs (Intel Xeon).", "PBEsol single point of a clean slab, with the search for lower states, in the DFT code (90 atoms): 238 s on 16 vCPUs (Intel Xeon Platinum 8488C).", "PBEsol states of a free atom in the DFT code (1 atoms): 13 s on 8 vCPUs (AMD EPYC).", "PBEsol relaxation of a bulk metal in the DFT code (1 atoms): 8 s on 8 vCPUs (AMD EPYC).", "rev-vdW-DF2 single point of a clean slab, with the search for lower states, in the DFT code (90 atoms): 215 s on 16 vCPUs (AMD EPYC).", "rev-vdW-DF2 states of a free atom in the DFT code (1 atoms): 24 s on 8 vCPUs (AMD EPYC).", "rev-vdW-DF2 relaxation of a bulk metal in the DFT code (1 atoms): 8 s on 8 vCPUs (AMD EPYC).", "HSE06+D3(BJ) single point of a clean slab, with the search for lower states, in the DFT code (90 atoms): 2,450 s on 32 vCPUs (AMD EPYC 9755).", "HSE06+D3(BJ) states of a free atom in the DFT code (1 atoms): 25 s on 8 vCPUs (AMD EPYC).", "HSE06+D3(BJ) single point of a clean slab, for its band edges, in the DFT code (90 atoms): 307 s on 32 vCPUs (AMD EPYC 9755)."]}